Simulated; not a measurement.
{"series": "Wet etching by water, helped by acetic acid, with 3 further water molecules: Si–OSi(OH)₃, with OH or F on the centre", "what_changes": "the number of F groups on the centre", "about": "These values are gathered from the members' own records, and the series may have further members that aren't given here. A pair of members is compared in the methods that have both. The methods disagree on it if two put it in opposite orders, each by more than any stated margin, and it's otherwise too close to tell if one is within that margin. Signs are counted likewise. A percentage is null where the mean size is within the margin. Agreement between methods doesn't show that they're right.", "quantities": [{"quantity": "the free-energy barrier at 25 °C, in kJ/mol, as the largest rise from the separate reactants, their complex or an intermediate", "methods_and_checks": ["Each cluster is a free molecule, whose name gives the bond that breaks after a dash, or as atoms 1 and 2 of its SMILES, and one step's rate isn't a film's etch rate. The functionals' values are def2-TZVPD single points by PySCF 2.15.1, in SMD water unless another continuum is named, on B3LYP-D4's structures, which a learned potential proposed, and with B3LYP-D4's vibrations. Any CCSD(T) is Psi4 1.11's DLPNO, with MP2's correction to the basis limit and ωB97M-V's solvation. The separate reactants are the cluster alone, and the etchant with its waters, each at 1 mol/L but for water, which is pure. Every method's barrier is along the path whose top is the lowest found by ωB97M-V, though it may start from a minimum beside that path, and every method's highest free energy is on that same path, which needn't be the lowest by the other methods. These calculations missed their check against measurements. ωB97M-V's barriers are 13 kJ/mol (17%) off on average for molecules in water, and order 49 of 53 clearly different pairs rightly, but its differences are about as far off as the measured ones are large. Against films' etch rates it's 27 kJ/mol (30%) off for Si, Ge and their compounds, and 44 (54%) too low for metals' oxides. It orders only 24 of 35 clear pairs of films rightly, and wrongly makes nitride faster than silica in dilute HF, and Ge slower than Si in H₂O₂.", "Water's own path also runs in such a bath, so a barrier above water's doesn't mean that this etchant slows the step."], "members": [{"member": "Si(OH)₃–OSi(OH)₃", "note": "Associative.", "ωB97M-V": 90.8, "PBE0-D3(BJ)": 83.1, "r²SCAN-D4": 72.6, "LC-ωPBE-D3(BJ)": 89.5, "ωB97M-V in C-PCM": 92.7}, {"member": "SiF₃–OSi(OH)₃", "note": "Associative. Its record lists a doubt.", "ωB97M-V": 40.1, "r²SCAN-D4": 33.4, "LC-ωPBE-D3(BJ)": 42.6, "ωB97M-V in C-PCM": 46.6}]}, {"quantity": "the path's highest free energy above the separate reactants at 25 °C, in kJ/mol", "methods_and_checks": ["Each cluster is a free molecule, whose name gives the bond that breaks after a dash, or as atoms 1 and 2 of its SMILES, and one step's rate isn't a film's etch rate. The functionals' values are def2-TZVPD single points by PySCF 2.15.1, in SMD water unless another continuum is named, on B3LYP-D4's structures, which a learned potential proposed, and with B3LYP-D4's vibrations. Any CCSD(T) is Psi4 1.11's DLPNO, with MP2's correction to the basis limit and ωB97M-V's solvation. The separate reactants are the cluster alone, and the etchant with its waters, each at 1 mol/L but for water, which is pure. Every method's barrier is along the path whose top is the lowest found by ωB97M-V, though it may start from a minimum beside that path, and every method's highest free energy is on that same path, which needn't be the lowest by the other methods. These calculations missed their check against measurements. ωB97M-V's barriers are 13 kJ/mol (17%) off on average for molecules in water, and order 49 of 53 clearly different pairs rightly, but its differences are about as far off as the measured ones are large. Against films' etch rates it's 27 kJ/mol (30%) off for Si, Ge and their compounds, and 44 (54%) too low for metals' oxides. It orders only 24 of 35 clear pairs of films rightly, and wrongly makes nitride faster than silica in dilute HF, and Ge slower than Si in H₂O₂.", "Water's own path also runs in such a bath, so a barrier above water's doesn't mean that this etchant slows the step."], "members": [{"member": "Si(OH)₃–OSi(OH)₃", "ωB97M-V": 90.8, "PBE0-D3(BJ)": 83.1, "r²SCAN-D4": 71.7, "LC-ωPBE-D3(BJ)": 89.5, "ωB97M-V in C-PCM": 92.7}, {"member": "SiF₃–OSi(OH)₃", "ωB97M-V": 40.1, "r²SCAN-D4": 33.4, "LC-ωPBE-D3(BJ)": 42.6, "ωB97M-V in C-PCM": 46.6}]}]}